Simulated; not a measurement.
{"material": "P4₂/mnm IrO₂(110) on Pc Ag₂ZnSiS₄(010)", "family": "metals on semiconductors and insulators", "design": {"substrate": "Ag2ZnSiS4", "film": "IrO2", "fit": 1}, "method": "One abrupt interface between two stoichiometric slabs in vacuum, at 0 K, with the film strained to the substrate. Indices are on the axes of each space group's standard setting. Each crystal was relaxed beforehand in r²SCAN+rVV10 in VASP. The learned potential PET-MAD ranked its faces and endings, and with D3 chose the arrangement, and but for magnetic metals and some other magnets set the film's thinning and inner displacements and each slab's far face, which DFT holds as they are. r²SCAN+rVV10 in our DFT code (PAW, 480 eV, dipole correction) relaxed up to 6 Å on each side of the interface, and the same atoms of each slab alone, for up to three pairs of endings. The values are those of the pair with the highest work of separation less the cost of its two cuts, which is the potential's less what the bare slabs gain in DFT. Band edges are those of the unstrained bulk crystals in HSE06, plus any spin–orbit shift from r²SCAN in VASP, lined up by the atoms' potentials in each slab's middle, and followed to the interface along any field there.", "check_against_measurements": {"summary": "The barriers were compared with published measurements on 249 pairs, whatever face was measured and with a pair's two barriers related by its measured gap, and were 0.45 eV off for electrons and 0.53 for holes (root mean square), with the largest misses on wide gaps. Their differences between two substrates under one metal beat predicting none, though for electrons only narrowly without the gaps of over 5 eV, but those between two metals on one substrate didn't: they were 0.44 eV off against 0.38, though 70% of those measured at 0.2 eV or more had the right sign. The works were compared with those of 62 pairs, mostly from liquid drops on ceramics or glass and then raised by 28% (the median by which the solid metals' calculated surface energies exceed their liquids' measured surface tensions), and were 0.76 J/m² too high on average, most of all on nitrides, SiC and diamond, and their differences were worse than predicting none (1.04 against 0.54 J/m²). The dipole is unchecked. Where two metals' barriers were calculated to differ by 0.65 eV or more, the measured difference was typically a third of that, so a ranking of metals is the calculation's, and may not hold in real contacts. The 25 electron barriers that were calculated at 0.6 eV or less, with 1.5 eV or more for holes, were 0.5 eV too low on average. About a fifth of the library was added after this comparison: most of its magnets, ordered alloys and semimetals, every crystal of over 24 atoms, and those with Pr, Nd or a noble gas. Eleven electron barriers with those metals, seven of them Cr's, were then 0.77 eV off, or 0.43 without Cr on BN, which was 2.2 eV too low. Three more were stopped unfinished.", "properties": {"electron barrier": {"bar": "missed, with an error in a change of substrate of 0.63 eV, against a bar of 0.40 and 1.31 for predicting no change", "least_change_taken_as_resolved": "0.65 eV"}, "hole barrier": {"bar": "missed, with an error in a change of substrate of 0.80 eV, against a bar of 0.40 and 1.71 for predicting no change", "least_change_taken_as_resolved": "0.8 eV"}}, "failed": {"a barrier's change between two metals on one substrate": "an error of 0.44 eV, against a bar of 0.40 and 0.38 for predicting no change", "work of separation": "an error in a change of 1.04 J/m², against a bar of 0.45 and 0.54 for predicting no change"}}, "known_limit": "Against measurements of liquid metals on crystals with a gap, this method's works of separation did worse than predicting no change. They are those of ideal, clean faces, and can be many times the measured ones, above all on diamond, SiC and nitrides.", "warnings": ["Nothing tests how far the two crystals would react in time, or whether this interface could be grown. Other faces, endings or oxygen contents can give very different values."], "caution": "Some of these results are doubtful; see the notes after them.", "substrate": {"formula": "Ag2ZnSiS4", "space_group": "Pc", "lattice_lengths_A": [6.402, 6.529, 10.095], "face": "(010)", "cells_in_the_ending": 1, "outer_planes_before_relaxing": "AgZnS₂, SiS at 1.0 Å, AgS at 1.3 Å", "on_the_relaxed_bare_face": "each element's outermost atom lies at a depth of 0.0 Å for S, 0.9 Å for Ag, 1.1 Å for Zn and 1.1 Å for Si", "hse06_gap_eV": 2.98, "r2scan_rvv10_gap_without_spin_orbit_coupling_eV": 2.24, "spin_orbit_coupling_included": true, "bare_ionisation_energy_eV": 6.69, "bare_electron_affinity_eV": 3.71}, "film": {"formula": "IrO2", "space_group": "P4_2/mnm", "lattice_lengths_A": [4.47, 4.47, 3.159], "face": "(110)", "cells_in_the_ending": 1, "outer_planes_before_relaxing": "O, Ir₂O₂ at 1.2 Å, O at 2.4 Å", "on_the_relaxed_bare_face": "each element's outermost atom lies at a depth of 0.0 Å for O and 1.2 Å for Ir", "note": "The lattice lengths are the unstrained crystal's, and the bare levels the strained film's.", "bare_work_function_eV": 6.04}, "fit": "5 cells of IrO₂(110) on 2 of Ag₂ZnSiS₄(010), with [1-10] along [100], in 100.6 Å² and 216 atoms; the film is strained by +1.4% and −0.6% in the plane and +0.3% along its normal", "values": {"electron_barrier_eV": 1.92, "hole_barrier_eV": 1.06, "work_of_separation_J_per_m2": 1.56, "shortest_distance_across_A": 1.91, "interface_dipole_eV": 0.41}, "standard_errors": {}, "definitions": {"electron_barrier_eV": "The substrate's conduction edge less the Fermi level.", "hole_barrier_eV": "The Fermi level less the substrate's valence edge.", "work_of_separation_J_per_m2": "The energy to part the interface into two relaxed slabs, with the film still strained.", "shortest_distance_across_A": "The shortest distance between an atom of the substrate and one of the film.", "interface_dipole_eV": "How far joining raises the film's levels against the substrate's, from where a common vacuum level puts them."}, "search": ["the learned potential PET-MAD, with D3's dispersion, relaxed 32 placings, and has a work of separation of 1.41 J/m² for this one", "Ag₂ZnSiS₄ ends, before relaxing and in one cell of its face, in AgZnS₂, SiS at 1.0 Å, AgS at 1.3 Å", "IrO₂ ends, before relaxing and in one cell of its face, in O, Ir₂O₂ at 1.2 Å, O at 2.4 Å"], "other_endings": [], "bonding": "shortest distance across 1.91 Å (O–Zn, the film's atom first); contacts within 1.17 times their covalent radii and 0.7 Å of both atoms' shortest: O–Zn 2.0 per nm² at 1.91–1.95 Å, O–Ag 2.0 per nm² at 2.28–2.46 Å, Ir–S 4.0 per nm² at 2.37–2.46 Å, Ir–Ag 1.0 per nm² at 2.78 Å", "structure": {"cell_A": [[6.402, 0.0, 0.0], [-0.13, 15.715, 0.0], [0.0, 0.0, 44.8]], "symbols": "S Ag S Zn S Si Ag S S Ag Si S Zn S Ag S S Ag S Zn S Si Ag S S Ag Si S Zn S Ag S S Ag S Zn S Si Ag S S Ag Si S Zn S Ag S S Ag S Zn S Si Ag S S Ag Si S Zn S Ag S S Ag S Zn S Si Ag S S Ag Si S Zn S Ag S S Ag S Zn S Si Ag S S Ag Si S Zn S Ag S O Ir Ir O O O O Ir Ir O O O O Ir Ir O O O O Ir Ir O O O O Ir Ir O O O O Ir Ir O O O O Ir Ir O O O O Ir Ir O O O O Ir Ir O O O O Ir Ir O O O O Ir Ir O O O O Ir Ir O O O O Ir Ir O O O O Ir Ir O O O O Ir Ir O O O O Ir Ir O O O O Ir Ir O O O O Ir Ir O O O O Ir Ir O O O O Ir Ir O O O", "substrate_atoms": 96, "positions_from_the_learned_potential_A": [[3.69, 6.22, 6.89], [5.93, 5.83, 7.77], [4.04, 1.84, 7.22], [6.16, 1.88, 7.96], [1.08, 0.06, 7.82], [3.24, 0.03, 8.03], [3.35, 4.12, 8.25], [0.75, 3.83, 8.59], [3.79, 7.84, 10.12], [-0.06, 7.83, 10.17], [0.01, 3.99, 10.6], [4.28, 4.07, 10.67], [3.19, 5.99, 11.37], [0.85, 5.76, 11.42], [3.09, 1.98, 11.43], [0.6, 2.17, 11.57], [3.78, 6.13, 13.64], [6.26, 5.9, 13.78], [4.05, 1.79, 13.8], [6.38, 2.03, 13.82], [1.09, 0.14, 14.57], [3.22, 0.04, 14.67], [3.17, 3.93, 14.87], [0.65, 3.87, 15.04], [3.82, 7.8, 16.69], [-0.06, 7.86, 16.87], [-0.02, 3.97, 17.07], [4.26, 4.07, 17.17], [3.14, 5.96, 17.92], [0.82, 5.72, 17.94], [3.09, 1.98, 17.96], [0.61, 2.2, 18.09], [3.82, 6.03, 20.11], [6.29, 5.81, 20.35], [4.14, 1.63, 20.33], [0.08, 1.94, 20.44], [1.12, 0.11, 21.39], [3.11, 15.64, 21.27], [3.18, 3.76, 21.18], [0.73, 3.89, 21.7], [3.85, 7.79, 23.08], [-0.06, 7.75, 23.1], [-0.01, 4.18, 23.7], [4.31, 4.19, 23.42], [3.17, 5.97, 24.28], [0.84, 5.99, 24.64], [3.14, 1.96, 24.1], [0.78, 2.57, 24.87], [3.63, 14.08, 6.89], [5.87, 13.69, 7.77], [3.98, 9.7, 7.22], [6.09, 9.74, 7.96], [1.02, 7.92, 7.82], [3.17, 7.89, 8.03], [3.29, 11.98, 8.25], [0.68, 11.69, 8.59], [3.72, 15.7, 10.12], [-0.13, 15.69, 10.17], [-0.06, 11.84, 10.6], [4.21, 11.93, 10.67], [3.13, 13.85, 11.37], [0.79, 13.62, 11.42], [3.02, 9.84, 11.43], [0.53, 10.03, 11.57], [3.71, 13.99, 13.64], [6.2, 13.76, 13.78], [3.99, 9.65, 13.8], [6.31, 9.88, 13.82], [1.03, 8.0, 14.57], [3.15, 7.89, 14.67], [3.1, 11.79, 14.87], [0.58, 11.73, 15.04], [3.75, 15.66, 16.69], [-0.13, 15.72, 16.87], [-0.08, 11.82, 17.07], [4.19, 11.93, 17.17], [3.08, 13.81, 17.92], [0.76, 13.58, 17.94], [3.03, 9.83, 17.96], [0.54, 10.06, 18.09], [3.78, 13.96, 20.12], [-0.1, 13.75, 20.42], [4.15, 9.49, 20.17], [0.03, 9.94, 20.38], [1.11, 7.96, 20.89], [3.22, 7.82, 21.08], [3.15, 11.65, 20.92], [0.75, 11.67, 21.71], [3.8, 15.42, 23.28], [6.23, 0.11, 24.69], [-0.06, 11.53, 23.71], [4.29, 11.69, 23.23], [3.16, 13.38, 24.32], [0.79, 13.2, 24.8], [2.84, 9.87, 24.06], [0.51, 9.69, 24.7], [0.74, 12.66, 37.91], [3.96, 12.66, 36.67], [0.74, 14.24, 36.76], [2.72, 14.23, 36.81], [5.17, 14.24, 36.79], [0.76, 12.66, 35.5], [3.94, 12.66, 34.75], [0.75, 12.66, 33.55], [3.94, 14.23, 33.55], [5.9, 14.23, 33.56], [1.97, 14.24, 33.55], [3.95, 12.66, 32.33], [0.75, 12.66, 31.59], [3.95, 12.65, 30.37], [0.74, 14.22, 30.37], [2.71, 14.22, 30.39], [5.17, 14.23, 30.37], [0.76, 12.65, 29.13], [3.91, 12.65, 28.44], [0.74, 12.7, 27.13], [3.94, 14.26, 27.26], [5.89, 14.24, 27.27], [1.97, 14.28, 27.16], [3.94, 12.76, 25.99], [0.84, 0.09, 37.91], [4.06, 0.09, 36.67], [0.85, 1.66, 36.76], [2.82, 1.66, 36.81], [5.27, 1.67, 36.79], [0.86, 0.09, 35.5], [4.04, 0.09, 34.75], [0.85, 0.09, 33.55], [4.04, 1.66, 33.55], [6.01, 1.65, 33.56], [2.07, 1.67, 33.55], [4.05, 0.09, 32.33], [0.85, 0.09, 31.59], [4.06, 0.09, 30.4], [0.85, 1.67, 30.38], [2.81, 1.66, 30.39], [5.28, 1.67, 30.38], [0.89, 0.08, 29.2], [4.04, 0.08, 28.48], [0.84, 0.08, 27.24], [4.04, 1.64, 27.27], [5.99, 1.62, 27.32], [2.08, 1.62, 27.19], [4.16, 0.09, 26.04], [0.82, 3.24, 37.91], [4.03, 3.24, 36.67], [0.82, 4.81, 36.76], [2.8, 4.8, 36.81], [5.24, 4.81, 36.79], [0.83, 3.23, 35.5], [4.01, 3.23, 34.75], [0.83, 3.23, 33.55], [4.01, 4.8, 33.55], [5.98, 4.8, 33.56], [2.05, 4.81, 33.55], [4.03, 3.23, 32.33], [0.83, 3.23, 31.59], [4.03, 3.24, 30.38], [0.81, 4.81, 30.35], [2.78, 4.81, 30.37], [5.25, 4.82, 30.36], [0.84, 3.24, 29.15], [3.99, 3.23, 28.46], [0.81, 3.17, 27.16], [3.99, 4.76, 27.21], [5.95, 4.74, 27.16], [2.03, 4.76, 27.12], [4.03, 3.15, 26.06], [0.79, 6.38, 37.91], [4.01, 6.38, 36.67], [0.79, 7.95, 36.76], [2.77, 7.94, 36.81], [5.22, 7.96, 36.79], [0.81, 6.38, 35.5], [3.99, 6.37, 34.75], [0.8, 6.38, 33.55], [3.99, 7.94, 33.55], [5.95, 7.94, 33.56], [2.02, 7.95, 33.55], [4.0, 6.37, 32.33], [0.8, 6.37, 31.59], [4.0, 6.38, 30.35], [0.79, 7.95, 30.34], [2.75, 7.94, 30.35], [5.22, 7.95, 30.34], [0.8, 6.38, 29.09], [3.97, 6.38, 28.4], [0.77, 6.32, 27.09], [3.95, 7.95, 27.15], [5.92, 7.92, 27.1], [1.98, 7.95, 27.04], [3.99, 6.33, 25.96], [0.77, 9.52, 37.91], [3.98, 9.52, 36.67], [0.77, 11.09, 36.76], [2.74, 11.09, 36.81], [5.19, 11.1, 36.79], [0.78, 9.52, 35.5], [3.96, 9.52, 34.75], [0.78, 9.52, 33.55], [3.96, 11.09, 33.55], [5.93, 11.08, 33.56], [2.0, 11.1, 33.55], [3.98, 9.52, 32.33], [0.78, 9.52, 31.59], [3.97, 9.52, 30.35], [0.76, 11.08, 30.35], [2.73, 11.08, 30.37], [5.2, 11.09, 30.35], [0.79, 9.51, 29.1], [3.95, 9.52, 28.4], [0.71, 9.54, 27.09], [3.93, 11.1, 27.18], [5.89, 11.12, 27.16], [1.97, 11.11, 27.09], [3.98, 9.54, 25.99]], "relaxed_positions_A": [[3.69, 6.22, 6.89], [5.93, 5.83, 7.77], [4.04, 1.84, 7.22], [6.16, 1.88, 7.96], [1.08, 0.06, 7.82], [3.24, 0.03, 8.03], [3.35, 4.12, 8.25], [0.75, 3.83, 8.59], [3.79, 7.84, 10.12], [-0.06, 7.83, 10.17], [0.01, 3.99, 10.6], [4.28, 4.07, 10.67], [3.19, 5.99, 11.37], [0.85, 5.76, 11.42], [3.09, 1.98, 11.43], [0.6, 2.17, 11.57], [3.78, 6.13, 13.64], [6.26, 5.9, 13.78], [4.05, 1.79, 13.8], [6.38, 2.03, 13.82], [1.09, 0.14, 14.57], [3.22, 0.04, 14.67], [3.17, 3.93, 14.87], [0.65, 3.87, 15.04], [3.82, 7.8, 16.69], [-0.06, 7.86, 16.87], [-0.02, 3.97, 17.07], [4.26, 4.07, 17.17], [3.14, 5.96, 17.92], [0.82, 5.72, 17.94], [3.09, 1.98, 17.96], [0.61, 2.2, 18.09], [3.84, 6.05, 20.1], [6.3, 5.78, 20.34], [4.15, 1.65, 20.34], [0.09, 1.95, 20.43], [1.13, 0.12, 21.4], [3.12, 15.66, 21.26], [3.21, 3.8, 21.15], [0.76, 3.89, 21.71], [3.86, 7.79, 23.09], [-0.07, 7.76, 23.1], [-0.0, 4.17, 23.71], [4.32, 4.19, 23.42], [3.17, 5.96, 24.3], [0.85, 5.99, 24.65], [3.19, 1.95, 24.1], [0.8, 2.57, 24.88], [3.63, 14.08, 6.89], [5.87, 13.69, 7.77], [3.98, 9.7, 7.22], [6.09, 9.74, 7.96], [1.02, 7.92, 7.82], [3.17, 7.89, 8.03], [3.29, 11.98, 8.25], [0.68, 11.69, 8.59], [3.72, 15.7, 10.12], [-0.13, 15.69, 10.17], [-0.06, 11.84, 10.6], [4.21, 11.93, 10.67], [3.13, 13.85, 11.37], [0.79, 13.62, 11.42], [3.02, 9.84, 11.43], [0.53, 10.03, 11.57], [3.71, 13.99, 13.64], [6.2, 13.76, 13.78], [3.99, 9.65, 13.8], [6.31, 9.88, 13.82], [1.03, 8.0, 14.57], [3.15, 7.89, 14.67], [3.1, 11.79, 14.87], [0.58, 11.73, 15.04], [3.75, 15.66, 16.69], [-0.13, 15.72, 16.87], [-0.08, 11.82, 17.07], [4.19, 11.93, 17.17], [3.08, 13.81, 17.92], [0.76, 13.58, 17.94], [3.03, 9.83, 17.96], [0.54, 10.06, 18.09], [3.8, 13.97, 20.12], [-0.07, 13.76, 20.4], [4.13, 9.52, 20.18], [0.02, 9.93, 20.37], [1.1, 7.96, 20.91], [3.22, 7.83, 21.09], [3.15, 11.7, 20.92], [0.75, 11.67, 21.71], [3.81, 15.42, 23.28], [6.21, 0.1, 24.68], [-0.07, 11.53, 23.71], [4.29, 11.69, 23.24], [3.15, 13.38, 24.33], [0.78, 13.21, 24.81], [2.84, 9.87, 24.06], [0.52, 9.7, 24.7], [0.73, 12.66, 37.9], [3.94, 12.66, 36.66], [0.73, 14.23, 36.75], [2.7, 14.22, 36.8], [5.15, 14.24, 36.78], [0.74, 12.66, 35.49], [3.92, 12.66, 34.74], [0.73, 12.66, 33.54], [3.92, 14.23, 33.54], [5.89, 14.22, 33.55], [1.96, 14.23, 33.54], [3.93, 12.66, 32.32], [0.74, 12.66, 31.58], [3.93, 12.65, 30.37], [0.73, 14.21, 30.37], [2.7, 14.21, 30.38], [5.15, 14.23, 30.37], [0.74, 12.64, 29.14], [3.9, 12.64, 28.44], [0.72, 12.69, 27.14], [3.92, 14.25, 27.27], [5.87, 14.24, 27.26], [1.96, 14.27, 27.2], [3.92, 12.74, 26.01], [0.83, 0.09, 37.9], [4.04, 0.09, 36.66], [0.83, 1.66, 36.75], [2.81, 1.65, 36.8], [5.25, 1.67, 36.78], [0.84, 0.09, 35.49], [4.02, 0.08, 34.74], [0.84, 0.09, 33.54], [4.03, 1.65, 33.54], [5.99, 1.65, 33.55], [2.06, 1.66, 33.54], [4.04, 0.08, 32.32], [0.84, 0.08, 31.58], [4.04, 0.08, 30.39], [0.83, 1.67, 30.37], [2.8, 1.65, 30.39], [5.26, 1.67, 30.38], [0.89, 0.08, 29.2], [4.03, 0.08, 28.48], [0.82, 0.08, 27.27], [4.02, 1.65, 27.28], [5.97, 1.62, 27.32], [2.06, 1.62, 27.24], [4.13, 0.09, 26.06], [0.8, 3.23, 37.9], [4.02, 3.23, 36.66], [0.8, 4.8, 36.75], [2.78, 4.8, 36.8], [5.23, 4.81, 36.78], [0.82, 3.23, 35.49], [4.0, 3.23, 34.74], [0.81, 3.23, 33.54], [4.0, 4.8, 33.54], [5.96, 4.79, 33.55], [2.03, 4.81, 33.54], [4.01, 3.23, 32.32], [0.81, 3.23, 31.58], [4.01, 3.23, 30.38], [0.8, 4.81, 30.35], [2.77, 4.8, 30.37], [5.23, 4.81, 30.36], [0.82, 3.25, 29.16], [3.98, 3.23, 28.46], [0.8, 3.17, 27.17], [3.98, 4.76, 27.22], [5.94, 4.74, 27.18], [2.02, 4.76, 27.16], [4.01, 3.16, 26.08], [0.78, 6.37, 37.9], [3.99, 6.37, 36.66], [0.78, 7.95, 36.75], [2.75, 7.94, 36.8], [5.2, 7.95, 36.78], [0.79, 6.37, 35.49], [3.97, 6.37, 34.74], [0.79, 6.37, 33.54], [3.97, 7.94, 33.54], [5.94, 7.94, 33.55], [2.01, 7.95, 33.54], [3.99, 6.37, 32.32], [0.79, 6.37, 31.58], [3.99, 6.37, 30.35], [0.77, 7.94, 30.34], [2.74, 7.93, 30.35], [5.21, 7.95, 30.35], [0.79, 6.38, 29.1], [3.96, 6.37, 28.4], [0.76, 6.32, 27.09], [3.94, 7.95, 27.18], [5.9, 7.92, 27.12], [1.97, 7.94, 27.07], [3.99, 6.34, 25.98], [0.75, 9.52, 37.9], [3.97, 9.52, 36.66], [0.75, 11.09, 36.75], [2.73, 11.08, 36.8], [5.18, 11.09, 36.78], [0.77, 9.52, 35.49], [3.95, 9.51, 34.74], [0.76, 9.51, 33.54], [3.95, 11.08, 33.54], [5.91, 11.08, 33.55], [1.98, 11.09, 33.54], [3.96, 9.51, 32.32], [0.76, 9.51, 31.58], [3.96, 9.51, 30.35], [0.75, 11.07, 30.35], [2.71, 11.07, 30.37], [5.18, 11.08, 30.36], [0.78, 9.5, 29.11], [3.94, 9.51, 28.4], [0.7, 9.54, 27.09], [3.92, 11.09, 27.19], [5.87, 11.12, 27.18], [1.96, 11.1, 27.13], [3.98, 9.52, 26.0]], "largest_force_eV_per_A": 0.043}, "notes_on_the_results": {"warnings": ["The joined cell has rearranged, moving an atom of Ag in Ag₂ZnSiS₄ by 1.3 Å, and another search could end elsewhere."]}, "run_times": ["structure search with the learned potential PET-MAD and D3 (216 atoms): 707 s on 16 vCPUs (AMD EPYC).", "r²SCAN+rVV10 potentials and edges of a bulk crystal in our DFT code (16 atoms): 14 s on 16 vCPUs (AMD EPYC).", "HSE06 band edges of a bulk crystal in our DFT code (16 atoms): 9 s on 16 vCPUs (AMD EPYC).", "r²SCAN+rVV10 relaxation of a slab in our DFT code, 3 runs (96 to 216 atoms): 134 to 2,140 s each on 16 vCPUs (AMD EPYC, Intel Xeon).", "r²SCAN+rVV10 single point of a slab in our DFT code (216 atoms): 214 s on 60 vCPUs (AMD EPYC).", "r²SCAN+rVV10 single point of a slab in our DFT code, 2 runs (96 to 120 atoms): 88 to 115 s each on 16 vCPUs (AMD EPYC, Intel Xeon)."]}